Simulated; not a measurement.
{"formula": "Ba3Cu2In9", "space_group": "Immm", "property": "orbital make-up of the electronic states", "method": {"name": "r²SCAN, with Löwdin's projections of the states", "program": "our DFT code", "known_error": "In our tests on 61 crystals, our DFT code and VASP agreed within 0.05 eV on a centre and 1 point on a share nine times in ten, but another choice of orbitals often changes a share by 10 to 60% of itself, and typically moves a centre by 0.1 eV, or by 0.3 for an early metal's d and 0.7 for a metal's p."}, "notes": ["Our DFT code projects the states on free atoms' orbitals, made orthogonal by Löwdin's method, and our own script averages over energy, so counts and shares are approximate.", "A shell's centre is the mean energy of the middle 80% of its filled states, over all its element's atoms, and its marks are the means around their 10% and 90% points. Its count includes its share of the bonds, so a formally empty shell has one too.", "Energies are from the Fermi level, and states are counted down to −12 eV, or −17 for Ba 5p, In 5s and In 5p. A shell may have gaps between its marks, so its centre is a mean and needn't be a level. Weight in a distant band can pull a mark far out, and the centre too.", "Densities of states are of both spins, and are converged to about 5%, except beside narrow peaks and in dips. Those at the Fermi level are averaged over about 0.1 eV, so beside a steep edge they take in its tail.", "The rest of the states lies in shells that aren't named, such as most elements' outer s, or in no orbital, as between the atoms. Most metals' empty p shells aren't projected on, so their neighbours' counts and shares take in part of that weight.", "The empty d shell of Ba is projected on for the shares, and not for the counts.", "The d shell of Ba is wide enough to take in part of the neighbours' states, so its weight at the Fermi level can be too high.", "These states are calculated without spin–orbit coupling, which would split Ba 5p and In 5p."], "values": {"filled_shells": {"Ba 5p": {"electrons_per_atom": 5.9, "centre_eV": -13.8, "lower_mark_eV": -14.0, "upper_mark_eV": -13.1}, "Cu 3d": {"electrons_per_atom": 9.8, "centre_eV": -2.76, "lower_mark_eV": -3.2, "upper_mark_eV": -2.3}, "In 5s": {"electrons_per_atom": 1.2, "centre_eV": -5.55, "lower_mark_eV": -7.9, "upper_mark_eV": -2.0}, "In 5p": {"electrons_per_atom": 2.4, "centre_eV": -2.56, "lower_mark_eV": -7.4, "upper_mark_eV": -0.5}}, "states_at_the_fermi_level_per_eV_per_atom": 0.39, "mean_states_per_eV_per_atom_in_ranges_from_the_fermi_level": {"−1.5 to 0 eV": 0.5, "−0.3 to 0 eV": 0.39, "0 to 0.3 eV": 0.37, "0 to 1.5 eV": 0.38}, "shares_at_the_fermi_level_percent": {"In 5p": 48, "Ba 5d": 29, "In 5s": 12, "Cu 3d": 3, "the rest": 8}, "states_at_the_fermi_level_per_eV_per_atom_of_its_element": {"Ba 5d": 0.53, "Cu 3d": 0.08, "In 5s": 0.07, "In 5p": 0.29}}, "structure": {"cell": {"a": 4.935, "b": 11.103, "c": 14.036}, "sites": [["Ba", "2a", 0, 0, 0], ["Ba", "4i", 0, 0, 0.3103], ["Cu", "4h", 0, 0.2213, 0.5], ["In", "2d", 0.5, 0, 0.5], ["In", "8l", 0, 0.2817, 0.1302], ["In", "8l", 0, 0.3618, 0.3425]], "relaxed_in": "r²SCAN", "starting_structure": "a guess, made by putting other elements into a known structure and scaling its cell"}, "ground_state": {"method": "r²SCAN", "program": "our DFT code", "energy_above_hull_meV_per_atom": 107, "magnetic_order": "none"}, "notes_on_the_results": {"notes": ["Within 1.5 eV of the Fermi level the density of states, per eV and atom and averaged over about 0.1 eV, is highest (0.66) at −0.85 eV. Within 1.5 eV of the Fermi level it is lowest (0.28) at +1.05 eV."]}, "run_times": {"this_property": ["Our DFT code, r²SCAN single point with density of states, 2 runs (14 atoms, 8×8×8 k-mesh, 15×15×15 k-mesh for the density of states): 2.9 to 3.0 min each on 16 vCPUs (AMD EPYC).", "Of these, the runs added for the analysis of the shells (methods run: r²SCAN) used 46 vCPU-minutes.", "Of these, the runs added for the analysis of the Fermi level (methods run: r²SCAN) used 49 vCPU-minutes.", "A calculation may also rest on runs that weren't added for it."]}}